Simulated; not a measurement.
{"formula": "Fr3La(PO4)2", "space_group": "P-3m1", "property": "band gap", "method": {"name": "HSE06, without phonons or spin–orbit coupling, but for the values that name the coupling", "program": "dft", "known_error": "In our tests on crystals other than halides to which it gave 4 to 6 eV, HSE06 missed 14 measured band gaps by 0.4 eV on average, nearly always too narrow, and 28 edges of absorption by as much, either way."}, "notes": ["The change that spin–orbit coupling makes to the gap is from HSE06 made self-consistent with it.", "The remaining notes are on the crystal's structure and ground state.", "Nearly all the compounds of Fr from which the hull is built are copies of like elements' compounds, so a missing competing phase is likelier than usual."], "structure": {"cell": {"a": 6.006, "c": 8.763}, "sites": [["Fr", "1a", 0, 0, 0], ["Fr", "2d", "1/3", "2/3", 0.2321], ["La", "1b", 0, 0, 0.5], ["P", "2d", "1/3", "2/3", 0.7142], ["O", "2d", "1/3", "2/3", 0.8882], ["O", "6i", 0.1927, 0.8073, 0.6536]], "relaxed_in": "r²SCAN", "starting_structure": "a guess, made by putting other elements into another crystal's structure, with its cell estimated from like compounds, by learned potentials and a fit to DFT's volumes"}, "values": {"band_gap_eV": 5.86, "gap_type": "indirect", "valence_top_at": "A", "conduction_bottom_at": "Γ", "least_direct_gap_eV": 5.93, "least_direct_gap_at": "Γ", "band_gap_with_spin_orbit_eV": 5.85, "least_direct_gap_with_spin_orbit_eV": 5.91}, "ground_state": {"method": "r²SCAN", "program": "dft", "energy_above_hull_meV_per_atom": 0, "band_gap_eV": 4.98, "band_gap_with_spin_orbit_eV": 4.98, "magnetic_order": "none"}, "run_times": {"this_property": ["HSE06 single point with band energies (14 atoms, 18 k-points, bands at 2 k-points): 11 s on 16 vCPUs (AMD EPYC).", "HSE06 single point (14 atoms, 18 k-points): 8 s on 16 vCPUs (Intel Xeon).", "HSE06+SOC single point (14 atoms, 18 k-points): 2.8 min on 32 vCPUs (AMD EPYC).", "Together these used 95 vCPU-minutes."]}}